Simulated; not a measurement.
{"series": "Ordered monolayers: R–PO(OH)₂ → RPO₃H* + ½ H₂; bare Re(0001); 4.36 molecules per nm²", "what_changes": "the tail", "about": "These values are gathered from the members' own records, and the series may have further members that aren't given here. A pair of members is compared in the methods that have both. The methods disagree on it if two put it in opposite orders, each by more than any stated margin, and it's otherwise too close to tell if one is within that margin. Signs are counted likewise. A percentage is null where the mean size is within the margin. Agreement between methods doesn't show that they're right.", "quantities": [{"quantity": "the energy of the equation, per molecule, in eV", "methods_and_checks": ["Plane-wave PAW DFT in VASP 6.6.1, at 0 K with no vibrations. rev-vdW-DF2 relaxed the structures, and r²SCAN+rVV10, optB88-vdW and BEEF-vdW are single points on those. These calculations missed our marks against measured monolayers, as their changes of work function are off by 69 to 87%, mostly too negative, and their energies are unchecked. A second, harder search of 55 random layers found a packing over 0.1 eV lower for 3 of them, by up to 0.3 eV (16%). It moved their changes of work function, which depend strongly on the packing, by about 0.14 eV (12%) on average, and by up to 1.6 eV."], "members": [{"member": "R = butyl", "rev-vdW-DF2": -2.56, "r²SCAN+rVV10": -2.81, "optB88-vdW": -2.73, "BEEF-vdW": -1.93}, {"member": "R = phenyl", "rev-vdW-DF2": -2.65, "r²SCAN+rVV10": -2.92, "optB88-vdW": -2.82, "BEEF-vdW": -1.97}, {"member": "R = octyl", "rev-vdW-DF2": -2.88, "r²SCAN+rVV10": -3.15, "optB88-vdW": -3.2, "BEEF-vdW": -2.18}, {"member": "R = dodecyl", "rev-vdW-DF2": -3.25, "r²SCAN+rVV10": -3.52, "optB88-vdW": -3.7, "BEEF-vdW": -2.45}, {"member": "R = octadecyl", "rev-vdW-DF2": -3.76, "r²SCAN+rVV10": -4.05, "optB88-vdW": -4.43, "BEEF-vdW": -2.81}], "agreement": {"margin": 0.1, "all methods": {"on_each_member's_sign": {"agree": 5, "disagree": 0}, "on_each_pair's_order": {"agree": 9, "disagree": 0, "too_close_to_tell": 1}}, "r²SCAN+rVV10 against rev-vdW-DF2": {"on_each_member's_sign": {"agree": 5, "disagree": 0}, "on_each_pair's_order": {"agree": 9, "disagree": 0, "too_close_to_tell": 1}, "mean_difference": -0.27, "mean_absolute_difference_as_percent_of_the_mean_size": 8.9, "mean_absolute_difference_in_changes_between_members_as_percent_of_their_mean_size": 2.7}, "optB88-vdW against rev-vdW-DF2": {"on_each_member's_sign": {"agree": 5, "disagree": 0}, "on_each_pair's_order": {"agree": 9, "disagree": 0, "too_close_to_tell": 1}, "mean_difference": -0.356, "mean_absolute_difference_as_percent_of_the_mean_size": 11.8, "mean_absolute_difference_in_changes_between_members_as_percent_of_their_mean_size": 42.7}, "BEEF-vdW against rev-vdW-DF2": {"on_each_member's_sign": {"agree": 5, "disagree": 0}, "on_each_pair's_order": {"agree": 9, "disagree": 0, "too_close_to_tell": 1}, "mean_difference": 0.752, "mean_absolute_difference_as_percent_of_the_mean_size": 24.9, "mean_absolute_difference_in_changes_between_members_as_percent_of_their_mean_size": 25.3}}}, {"quantity": "the change of work function, in eV", "methods_and_checks": ["Plane-wave PAW DFT in VASP 6.6.1, at 0 K with no vibrations. rev-vdW-DF2 relaxed the structures, and r²SCAN+rVV10, optB88-vdW and BEEF-vdW are single points on those. These calculations missed our marks against measured monolayers, as their changes of work function are off by 69 to 87%, mostly too negative, and their energies are unchecked. A second, harder search of 55 random layers found a packing over 0.1 eV lower for 3 of them, by up to 0.3 eV (16%). It moved their changes of work function, which depend strongly on the packing, by about 0.14 eV (12%) on average, and by up to 1.6 eV."], "members": [{"member": "R = butyl", "rev-vdW-DF2": -2.65, "r²SCAN+rVV10": -2.68, "optB88-vdW": -2.59, "BEEF-vdW": -2.48}, {"member": "R = phenyl", "rev-vdW-DF2": -2.7, "r²SCAN+rVV10": -2.78, "optB88-vdW": -2.65, "BEEF-vdW": -2.55}, {"member": "R = octyl", "rev-vdW-DF2": -2.59, "r²SCAN+rVV10": -2.62, "optB88-vdW": -2.53, "BEEF-vdW": -2.42}, {"member": "R = dodecyl", "rev-vdW-DF2": -2.62, "r²SCAN+rVV10": -2.66, "optB88-vdW": -2.56, "BEEF-vdW": -2.45}, {"member": "R = octadecyl", "rev-vdW-DF2": -2.56, "r²SCAN+rVV10": -2.6, "optB88-vdW": -2.5, "BEEF-vdW": -2.39}], "agreement": {"margin": 0.3, "all methods": {"on_each_member's_sign": {"agree": 5, "disagree": 0}, "on_each_pair's_order": {"agree": 0, "disagree": 0, "too_close_to_tell": 10}}, "r²SCAN+rVV10 against rev-vdW-DF2": {"on_each_member's_sign": {"agree": 5, "disagree": 0}, "on_each_pair's_order": {"agree": 0, "disagree": 0, "too_close_to_tell": 10}, "mean_difference": -0.044, "mean_absolute_difference_as_percent_of_the_mean_size": 1.7, "mean_absolute_difference_in_changes_between_members_as_percent_of_their_mean_size": null}, "optB88-vdW against rev-vdW-DF2": {"on_each_member's_sign": {"agree": 5, "disagree": 0}, "on_each_pair's_order": {"agree": 0, "disagree": 0, "too_close_to_tell": 10}, "mean_difference": 0.058, "mean_absolute_difference_as_percent_of_the_mean_size": 2.2, "mean_absolute_difference_in_changes_between_members_as_percent_of_their_mean_size": null}, "BEEF-vdW against rev-vdW-DF2": {"on_each_member's_sign": {"agree": 5, "disagree": 0}, "on_each_pair's_order": {"agree": 0, "disagree": 0, "too_close_to_tell": 10}, "mean_difference": 0.166, "mean_absolute_difference_as_percent_of_the_mean_size": 6.3, "mean_absolute_difference_in_changes_between_members_as_percent_of_their_mean_size": null}}}]}